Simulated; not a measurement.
{"formula": "CaGdGa3O7", "space_group": "Cmm2", "property": "orbital make-up of the electronic states", "method": {"name": "r²SCAN, with Löwdin's projections of the states", "program": "our DFT code", "known_error": "In our tests on 61 crystals, our DFT code and VASP agreed within 0.05 eV on a centre and 1 point on a share nine times in ten, but another choice of orbitals often changes a share by 10 to 60% of itself, and typically moves a centre by 0.1 eV, or by 0.3 for an early metal's d and 0.7 for a metal's p."}, "notes": ["Our DFT code projects the states on free atoms' orbitals, made orthogonal by Löwdin's method, and our own script averages over energy, so counts and shares are approximate.", "A shell's centre is the mean energy of the middle 80% of its filled states, over all its element's atoms, and its marks are the means around their 10% and 90% points. Its count includes its share of the bonds, so a formally empty shell has one too.", "What a shell has below the lowest energy that is counted, as in the 2s bands of N, O and F, is left out, so its count can be short.", "r²SCAN puts Gd's filled 4f states about 3 eV too high, and its empty ones too low.", "Energies are from the valence-band top, and states are counted down to −12 eV, or −17 for Ga 4s. A shell may have gaps between its marks, so its centre is a mean and needn't be a level. Weight in a distant band can pull a mark far out, and the centre too.", "The shares of the highest filled and the lowest empty state are means over any states that are degenerate with them. Those within 0.3 eV can differ, since a flatter band nearby can outweigh that state.", "The empty d shell of Ca is projected on for the shares, and not for the counts.", "The d shells of Ca and Gd are wide enough to take in part of the neighbours' states, so their weight in the filled states can be too high.", "These states are calculated without spin–orbit coupling, which would split Gd 4f.", "The remaining notes are on the crystal's structure and ground state.", "The gap in r²SCAN is typically 20 to 30% too narrow, by our tests.", "r²SCAN can choose the wrong magnetic order, or give one to a crystal that really has none."], "caution": "Some of these results are doubtful; see the notes after them.", "structure": {"cell": {"a": 11.125, "b": 11.11, "c": 5.194}, "sites": [["Ca", "4e", 0, 0.1596, 0], ["Gd", "4d", 0.3389, 0, 0.0313], ["Ga", "4c", 0.25, 0.25, 0.5215], ["Ga", "4d", 0.145, 0, 0.4798], ["Ga", "4e", 0, 0.3548, 0.5543], ["O", "2a", 0, 0, 0.3157], ["O", "2b", 0, 0.5, 0.728], ["O", "4d", 0.1487, 0, 0.8252], ["O", "4e", 0, 0.3683, 0.2084], ["O", "8f", 0.1249, 0.2859, 0.7343], ["O", "8f", 0.2233, 0.1227, 0.3047]], "relaxed_in": "r²SCAN", "starting_structure": "a guess, made by putting other elements into another crystal's structure, and relaxing or resizing it with learned potentials"}, "values": {"filled_shells": {"Gd 5d": {"electrons_per_atom": 1.1, "centre_eV": -2.19, "lower_mark_eV": -4.5, "upper_mark_eV": -0.8}, "Gd 4f": {"electrons_per_atom": 7.1, "centre_eV": -2.47, "lower_mark_eV": -2.7, "upper_mark_eV": -2.0}, "Ga 4s": {"electrons_per_atom": 0.5, "centre_eV": -4.97, "lower_mark_eV": -8.5, "upper_mark_eV": -3.3}, "Ga 4p": {"electrons_per_atom": 0.8, "centre_eV": -2.91, "lower_mark_eV": -5.3, "upper_mark_eV": -1.4}, "O 2p": {"electrons_per_atom": 5.0, "centre_eV": -1.74, "lower_mark_eV": -4.3, "upper_mark_eV": -0.4}}, "shares_within_0.3_eV_of_the_valence_band_top_percent": {"O 2p": 94, "Ca 3d": 1, "Gd 4f": 1, "Gd 5d": 1, "Ga 4p": 1, "the rest": 3}, "shares_within_0.3_eV_of_the_conduction_band_bottom_percent": {"Ga 4s": 18, "O 2p": 13, "Ga 4p": 2, "Ca 3d": 2, "Gd 5d": 2, "Gd 4f": 1, "the rest": 62}, "shares_of_the_highest_filled_state_percent": {"O 2p": 94, "Gd 4f": 1, "the rest": 4}, "shares_of_the_lowest_empty_state_percent": {"Ga 4s": 18, "O 2p": 10, "Ca 3d": 2, "Gd 5d": 1, "Ga 4p": 1, "the rest": 68}}, "ground_state": {"method": "r²SCAN", "program": "our DFT code", "energy_above_hull_meV_per_atom": 44, "magnetic_order": "antiferromagnetic", "kind_of_order_is_decided_in_this_method": false}, "notes_on_the_results": {"notes": ["The rest of the states lies in shells that aren't named, such as most elements' outer s, or in no orbital, as between the atoms. At the conduction-band bottom it is so large that the named shells are a poor description. Most metals' empty p shells aren't projected on, so their neighbours' counts and shares take in part of that weight.", "The remaining notes are on the crystal's structure and ground state.", "The magnetic order is undecided, since the lowest states are too close to rank with confidence.", "The gap depends on the order: in r²SCAN and on the same k-points, another state, with a net moment of 7.0 μB per formula unit, has a gap that is 0.06 eV narrower."]}, "run_times": {"this_property": ["Our DFT code, r²SCAN single point with density of states, 2 runs (24 atoms, 80 k-points, 539-point k-mesh for the density of states, spin-polarised): 4.2 to 5.2 min each on 16 vCPUs (Intel Xeon).", "Of these, the runs added for the analysis of the shells (methods run: r²SCAN) used 83 vCPU-minutes.", "Of these, the runs added for the analysis of the band edges (methods run: r²SCAN) used 67 vCPU-minutes.", "A calculation may also rest on runs that weren't added for it."]}}